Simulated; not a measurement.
{"property": "local vibrational modes of a defect", "host": "α-quartz SiO₂", "formula": "SiO2", "defect": "B on a site of Si paired with P on a site of Si", "symbol": "B_Si–P_Si", "charge": "0", "space_group_of_the_host": "P3_221", "series": ["Local modes of B on a site of Si paired with another defect, in α-quartz SiO₂", "Local modes of B_Si–P_Si in α-quartz SiO₂, by charge", "Local modes of B_Si–P_Si(0) across hosts"], "method": "Every value is calculated by DFT, and not measured, in the plane-wave PAW program VASP 6.6.1, and is in the meta-GGA r²SCAN unless it's under another method's name. The cell has 72 sites, on the lattice of r²SCAN in our DFT code, with one mean-value k-point, a cutoff of 500 eV and the PAW files B_GW, O_GW_new, P_GW and Si. Each run began with a rough one in PBEsol. The form and spin that it starts from were the lowest at this charge in HSE06, in a search of many sites, shapes and spins in our DFT code, on an earlier build, in which this charge is stable for some Fermi levels. That leaves out states whose carrier spreads into the host's bands. Such a search misses a lower form in about 4% of cases. r²SCAN relaxed that start, and moved each light atom (B#2 and P#1) by ±0.02 Å along three axes. The other force constants began as the perfect supercell's in r²SCAN, with guessed springs for new bonds. Those that a local mode needs were then calculated, by further moves along it, until at least 95% of it lay along calculated moves. That analysis is by our own code. To compare methods, the screened hybrid HSE06 and the GGAs PBEsol and RPBE were each set to relax the defect in that cell, and to move it there along the highest of those modes, up to three (only the highest of a degenerate set), allowing for a small change in their shape. All keep that one lattice. Each method's own would change its values. There is no dispersion term, spin–orbit coupling, temperature or zero-point expansion of the lattice.", "lab_check": "For modes of heavier atoms, r²SCAN passed a check against 45 measured lines in semiconductors, with none in an oxide. It found no mode for one. Its harmonic values of the rest were 2.0% off on average and 9% at worst, and its changes between defects in one host were 8% off, with the right sign in 269 of the 270 that were over 3%. HSE06 was about 2% off, and PBEsol and RPBE 3 to 4% too low. Over both H and heavier atoms, 45 isotope shifts were 4.6% off. Most of the measured lines were read in abstracts, reviews and tables, and no mode in a gap of the host's bands was among them.", "known_error": "In 95 defects in oxides, nitrides and other crystals with wide gaps, a cell of about twice this size changed local modes by 0.5% on average and 2.6% at most, but for one that relaxed otherwise. A 2×2×2 k-mesh changed those of about 120 defects by 0.2% on average and 3% at most. Harder PAW files at 950 eV changed 115 defects' modes by 0.5% on average and 7% at most. Moving every atom changed three defects' by at most 0.2%. A mode near a band's edge can count as local in one cell and not in another, and one can be missed if it's weakly localised, above all in a gap, or if it lies mostly on a displaced neighbour. Under 1,000 cm⁻¹ HSE06's values, which come from its forces, are now and then rough. ", "definitions": "A local mode here lies outside the perfect crystal's phonon bands (over 1% above their top, or in a gap and 2.5% clear of them), and has at least 30% of its kinetic energy on the light atoms and their neighbours. The defect's other atoms may have modes of their own, which are given apart, and only where they were calculated and lie over 2% above the bands. The point group is that of the atoms within about 3 Å of the defect, to 0.05 Å. Modes that it makes degenerate are given as one, at their mean, since the cell's shape and its k-points can split them, and can lower the point group too. Wavenumbers are harmonic unless they're called anharmonic, and are for each element's commonest isotope. Whether a mode shows in infrared absorption or Raman scattering isn't calculated. A light atom's force constants and own wavenumbers are with every other atom held, along its three principal axes, and aren't lines of a spectrum. Its quartiles are those of the wavenumbers among which its kinetic energy along that axis is shared once all atoms move. Inside the host's bands these are rough, since they rest mostly on the perfect crystal's force constants, and are no sharp lines. A small v is a vacancy.", "notes": ["PBEsol has no values, as by our test it relaxed to another structure, or put the unpaired electrons elsewhere."], "structure_in_r²SCAN": {"shape": "One P lies on a 4-fold site of Si, with 4 O at 1.46 to 1.58 Å. One B lies 0.53 Å from a 4-fold site of Si, with 3 O at 1.37 to 1.38 Å. Those two atoms are 3.55 Å apart.", "point_group": "C1", "atoms_Å": {"P#1": "0.000 0.000 0.000", "B#2": "-1.042 2.614 2.160", "O#3": "-1.464 3.598 1.301", "O#4": "0.295 2.579 2.471", "O#5": "-1.928 1.893 2.934", "O#6": "-0.901 1.045 0.481", "O#7": "-0.766 -1.208 -0.624", "O#8": "0.917 -0.621 1.112", "O#9": "1.009 0.478 -1.114", "Si#10": "-2.364 4.162 0.099", "Si#11": "1.346 2.012 3.549", "Si#12": "-3.402 2.023 3.567"}, "largest_force_left_eV/Å": 0.008}, "electrons_in_r²SCAN": {"net_spin_μB": 0, "least_gap_within_one_spin_at_the_k_point_eV": 6.81, "energies_of_other_net_spins_above_it_unrelaxed_eV": {"2 μB": 7.01}}, "top_of_the_host's_phonon_bands_in_r²SCAN": "1226 cm⁻¹, from the force constants of a perfect cell of 144 sites. Those lack the long-range field of the longest longitudinal optical waves, which may lie higher, or in a gap. Without that field a gap among the optical bands can also close, and a mode in it then isn't listed.", "local_modes": [{"r²SCAN_wavenumber_cm⁻¹": 1338, "degeneracy": 1, "lies": "9% above the host's phonon bands", "shares_of_its_kinetic_energy": {"B#2": 0.51, "O#3": 0.23, "O#4": 0.11}, "moves_for_a_longest_of_1": {"B#2": "0.65 -0.49 0.58", "O#3": "-0.23 0.34 -0.38", "O#4": "-0.36 0.05 -0.15", "O#5": "0.01 0.04 -0.05", "O#6": "-0.04 0.04 0.01"}, "changes_of_bonds_with_those_moves": {"B#2–O#4": -1.16, "B#2–O#3": 1.46, "B#2–O#5": -0.22}, "direction_of_B#2's_move": "55° from the c axis", "isotopes_in_r²SCAN": [{"change": "¹⁰B in place of ¹¹B at B#2", "wavenumber_cm⁻¹": 1373, "shift_cm⁻¹": 34.7}, {"change": "¹⁸O in place of ¹⁶O at O#3", "wavenumber_cm⁻¹": 1329, "shift_cm⁻¹": -8.9}], "by_method_cm⁻¹": {"r²SCAN": 1338, "HSE06": 1357, "RPBE": 1291}, "methods'_range_as_%_of_their_mean": 5.0}, {"r²SCAN_wavenumber_cm⁻¹": 1321, "degeneracy": 1, "lies": "8% above the host's phonon bands", "shares_of_its_kinetic_energy": {"B#2": 0.44, "O#4": 0.14, "O#5": 0.11, "O#3": 0.09, "O#6": 0.04, "P#1": 0.03}, "moves_for_a_longest_of_1": {"P#1": "0.10 -0.11 -0.05", "B#2": "0.76 0.51 -0.41", "O#3": "0.13 -0.23 0.26", "O#4": "-0.44 0.05 -0.17", "O#5": "-0.31 -0.17 0.22", "O#6": "-0.16 0.18 0.09", "Si#10": "-0.02 0.03 -0.04", "Si#11": "0.04 0.00 0.03"}, "changes_of_bonds_with_those_moves": {"B#2–O#4": -1.1, "B#2–O#3": -0.76, "B#2–O#5": 1.39, "P#1–O#6": 0.41, "P#1–O#8": -0.12, "P#1–O#9": -0.1}, "direction_of_B#2's_move": "66° from the c axis", "isotopes_in_r²SCAN": [{"change": "¹⁰B in place of ¹¹B at B#2", "wavenumber_cm⁻¹": 1353, "shift_cm⁻¹": 32.2}], "by_method_cm⁻¹": {"r²SCAN": 1321, "HSE06": 1342, "RPBE": 1276}, "methods'_range_as_%_of_their_mean": 5.0}, {"r²SCAN_wavenumber_cm⁻¹": 1304, "degeneracy": 1, "lies": "6% above the host's phonon bands", "motion": "It mainly stretches O#6–P#1.", "shares_of_its_kinetic_energy": {"O#6": 0.45, "P#1": 0.34, "B#2": 0.06, "O#5": 0.06}, "moves_for_a_longest_of_1": {"P#1": "0.37 -0.46 -0.21", "B#2": "-0.37 -0.09 0.22", "O#3": "0.05 -0.06 0.03", "O#5": "0.29 0.10 -0.20", "O#6": "-0.60 0.72 0.35", "O#7": "0.05 0.14 0.09", "O#8": "-0.10 0.11 -0.09", "O#9": "-0.08 -0.02 0.08", "Si#10": "-0.03 0.04 -0.03", "Si#11": "0.04 -0.02 0.04", "Si#12": "-0.05 0.00 0.03"}, "changes_of_bonds_with_those_moves": {"B#2–O#4": 0.34, "B#2–O#5": -0.75, "P#1–O#6": 1.63, "P#1–O#7": -0.42, "P#1–O#8": -0.42, "P#1–O#9": -0.36}, "direction_of_P#1's_move": "71° from the c axis", "isotopes_in_r²SCAN": [{"change": "¹⁰B in place of ¹¹B at B#2", "wavenumber_cm⁻¹": 1306, "shift_cm⁻¹": 1.5}, {"change": "¹⁸O in place of ¹⁶O at O#6", "wavenumber_cm⁻¹": 1272, "shift_cm⁻¹": -32.1}], "by_method_cm⁻¹": {"r²SCAN": 1304, "HSE06": 1321, "RPBE": 1258}, "methods'_range_as_%_of_their_mean": 4.9}, {"r²SCAN_wavenumber_cm⁻¹": 1005, "degeneracy": 1, "lies": "in the gap between the host's phonon bands, from 861 to 1062 cm⁻¹", "motion": "It mainly stretches O#9–P#1.", "shares_of_its_kinetic_energy": {"O#9": 0.47, "O#8": 0.15, "P#1": 0.13}, "moves_for_a_longest_of_1": {"P#1": "-0.10 -0.22 0.29", "O#7": "0.03 0.09 0.10", "O#8": "-0.30 0.34 -0.34", "O#9": "0.53 0.59 -0.61"}, "changes_of_bonds_with_those_moves": {"P#1–O#7": -0.22, "P#1–O#8": -0.78, "P#1–O#9": 1.28}, "isotopes_in_r²SCAN": [{"change": "¹⁸O in place of ¹⁶O at O#9", "wavenumber_cm⁻¹": 975, "shift_cm⁻¹": -30.1}]}, {"r²SCAN_wavenumber_cm⁻¹": 947, "degeneracy": 1, "lies": "in the gap between the host's phonon bands, from 861 to 1062 cm⁻¹", "shares_of_its_kinetic_energy": {"O#5": 0.25, "Si#12": 0.24, "B#2": 0.2, "O#3": 0.08, "Si#10": 0.08, "O#4": 0.06, "Si#11": 0.02}, "moves_for_a_longest_of_1": {"B#2": "0.48 0.65 -0.58", "O#3": "-0.40 0.09 -0.34", "O#4": "0.04 -0.28 0.36", "O#5": "0.85 -0.19 -0.30", "O#9": "0.03 0.04 -0.04", "Si#10": "0.22 -0.14 0.30", "Si#11": "-0.12 0.10 -0.15", "Si#12": "-0.62 0.06 0.28"}, "changes_of_bonds_with_those_moves": {"B#2–O#4": -0.19, "B#2–O#3": -0.28, "B#2–O#5": 0.36}, "isotopes_in_r²SCAN": [{"change": "¹⁰B in place of ¹¹B at B#2", "wavenumber_cm⁻¹": 956, "shift_cm⁻¹": 8.3}]}, {"r²SCAN_wavenumber_cm⁻¹": 923, "degeneracy": 1, "lies": "in the gap between the host's phonon bands, from 861 to 1062 cm⁻¹", "shares_of_its_kinetic_energy": {"Si#11": 0.26, "B#2": 0.2, "O#4": 0.2, "Si#10": 0.16, "O#3": 0.11}, "moves_for_a_longest_of_1": {"B#2": "-0.83 0.35 -0.44", "O#3": "-0.25 0.25 -0.50", "O#4": "-0.52 0.27 -0.59", "O#5": "0.01 -0.10 0.17", "Si#10": "0.30 -0.23 0.42", "Si#11": "0.49 -0.24 0.46", "Si#12": "0.09 0.02 -0.07"}, "changes_of_bonds_with_those_moves": {"B#2–O#4": 0.27, "B#2–O#3": -0.21}, "isotopes_in_r²SCAN": [{"change": "¹⁰B in place of ¹¹B at B#2", "wavenumber_cm⁻¹": 931, "shift_cm⁻¹": 8.0}]}], "light_atoms_in_r²SCAN": [{"atom": "B#2", "neighbours_Å": {"O#4": 1.373, "O#3": 1.373, "O#5": 1.381}, "principal_axes": [{"axis": "0.78 -0.39 0.48", "force_constant_eV/Å²": 50.3, "own_wavenumber_cm⁻¹": 1115, "quartiles_cm⁻¹": [920, 1320, 1340]}, {"axis": "-0.62 -0.58 0.53", "force_constant_eV/Å²": 47.8, "own_wavenumber_cm⁻¹": 1087, "quartiles_cm⁻¹": [950, 1200, 1320]}, {"axis": "0.07 -0.72 -0.69", "force_constant_eV/Å²": 10.1, "own_wavenumber_cm⁻¹": 500, "quartiles_cm⁻¹": [320, 570, 580]}]}, {"atom": "P#1", "neighbours_Å": {"O#6": 1.461, "O#7": 1.56, "O#8": 1.569, "O#9": 1.577}, "principal_axes": [{"axis": "-0.57 0.76 0.32", "force_constant_eV/Å²": 90.0, "own_wavenumber_cm⁻¹": 889, "quartiles_cm⁻¹": [300, 600, 1300]}, {"axis": "0.81 0.58 0.08", "force_constant_eV/Å²": 52.8, "own_wavenumber_cm⁻¹": 681, "quartiles_cm⁻¹": [260, 670, 810]}, {"axis": "0.12 -0.30 0.95", "force_constant_eV/Å²": 52.0, "own_wavenumber_cm⁻¹": 675, "quartiles_cm⁻¹": [350, 620, 810]}]}], "bonds_by_method_Å": {"mean from B#2 to O#4, O#3 and O#5": {"r²SCAN": 1.375, "HSE06": 1.373, "RPBE": 1.389}, "P#1–O#6": {"r²SCAN": 1.461, "HSE06": 1.459, "RPBE": 1.478}}, "host_crystal": {"primitive_cell_Å": ["4.9192 0.0000 0.0000", "-2.4596 4.2602 0.0000", "0.0000 0.0000 5.4160"], "supercell_matrices": {"72 sites": [[-1, -2, -1], [1, 2, -1], [2, 0, -1]]}}, "run_times": ["r²SCAN relaxation, force constants and local modes, in VASP, in the small cell (72 atoms): 2,962 s on 16 vCPUs (AMD EPYC).", "HSE06 relaxation and displacements, in VASP, in the small cell (72 atoms): 3,568 s on 16 vCPUs (AMD EPYC).", "PBEsol relaxation and displacements, in VASP, in the small cell (72 atoms): 694 s on 16 vCPUs (Intel Xeon).", "RPBE relaxation and displacements, in VASP, in the small cell (72 atoms): 451 s on 16 vCPUs (Intel Xeon).", "r²SCAN single point at another spin, in VASP, in the small cell (72 atoms): 142 s on 16 vCPUs (AMD EPYC)."]}